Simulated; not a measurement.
{"reaction": "Rh(CH2CHCH2)(CO)2 + HCl → RhCl(CO)2 + CH3CHCH2", "what": "Protolysis in the gas: the Cl of HCl takes the place of CH2CHCH2 on Rh, and that leaves with its H.", "abbreviations": {"CH2CHCH2": "allyl"}, "about": "One reaction of two uncharged molecules in the gas. The first is a precursor for atomic layer or chemical vapour deposition, a fragment of one or the product of its earlier exchanges, and the other a co-reactant, etchant, by-product or radical that it may meet. Such reactions run where doses overlap, and are only analogues of those on a surface. The reaction was listed by rule, so the same pair may react faster in another way, and its molecules may never have been made. Each is taken as a monomer, though some, such as BH3 and many of Al's, dimerise. Formulas show which atoms are joined, and no multiple bonds.", "method": {"program": "PySCF 2.15.1, in Gaussian basis sets with density fitting. Elements beyond Kr have scalar-relativistic core potentials, and lighter ones no relativity.", "search": "The learned potential OrbMol-v2 searched each molecule's shapes, conformers and spins. It sought the path from random guesses with the bonds half made, and by drawing the free molecules together, and followed each saddle down on both sides. Isomers of one complex are taken to interconvert freely.", "structures": "The lowest few forms of each molecule and the lowest path's saddles were relaxed in ωB97X-D3(BJ), in def2-TZVP with def2-SVP on C and H. So were that path's intermediates, and the reactants' complex and the deepest one where the potential binds them by over 34 kJ/mol, in one whole spin. That functional also gave the harmonic vibrations (by finite differences), the dipoles, the Mayer bond orders and the Hirshfeld charges, whose free atoms are spherical, spin-restricted Hartree–Fock ones.", "energies": "Single points on those structures in def2-TZVPD, with no counterpoise correction. ωB97M-V is the main method, and each molecule has the spin that is lowest in it. Open shells are unrestricted, and so is a singlet saddle, pair's complex or molecule with a partly filled d shell, where ωB97X-D3(BJ) finds that lower. Those states were tested for stability only in that functional, from which the others start. The d⁰ molecules of Cr, Ru and Os were tested too, unless a doubt says otherwise, but are taken as open shells only where all four functionals prefer that by 8 kJ/mol or more, since exact exchange favours it. Other singlet molecules are restricted and untested. r²SCAN has no exact exchange, and usually puts barriers too low. Spin–orbit coupling is left out, but for the levels of free O, OH and halogen atoms, which are from separate first-order PBE0 runs in our DFT code.", "CCSD(T)": "On restricted Hartree–Fock orbitals with a frozen core, in def2-TZVPP, plus MP2's change on going to def2-QZVPP. It isn't extrapolated to a complete basis. Transition metals' outer s and p shells, and the d shells of Ga to Br and In to I, are correlated in these valence bases with no counterpoise correction, which overbinds their saddles and complexes (by up to 26 kJ/mol, or 39%, in a few tests in MP2).", "thermal_terms": "Ideal gases at 1 bar, of rigid rotors with unscaled harmonic vibrations, each in one conformer. The entropy of modes under about 100 cm⁻¹ is damped by Grimme's formula. All the methods share these terms.", "rates": "Transition-state theory from the free reactants over each saddle, with Eckart's tunnelling. That is in series with their meeting, as hard spheres 5 Å across, and with the products' parting, by detailed balance with such a meeting (or for a single product, with its falling apart at kT/h). They're forward rates, in the limit of high pressure, with any complex in a steady state. An error of 10 kJ/mol changes one eightfold at 300 °C. The shared entropies' error can be tenfold too, and isn't in the spread."}, "known_errors": ["Against measurements on small molecules, ωB97M-V missed three of our five marks. Its reaction enthalpies are off by 7 kJ/mol on average (8%) in 27 cases with no transition metal, which passed, and by 20 (24%) in 14 with one, which missed. Its 16 rates of abstraction are off threefold on average, which passed. Its 12 other rates are off twentyfold, and their changes between like cases by 106%, which missed. The worst are its only two of transition metals: Ti(NMe2)4 with NH3 is ten million times too slow, for no known reason, and Fe(CO)4 with H2, which changes spin, 20,000 times too fast. Its 20 activation energies are off by 7 kJ/mol (42%), which missed. In that order CCSD(T), which lacks that Ti case, is off by 6%, 16%, elevenfold, eightfold and 21%. Four more cases have no calculated rate. Nearly all the rates are of silanes and germanes, and none is of Mo, W, Ru, Rh or Ir, nor of an exchange between centres, a silylation, an addition to an oxo or a transfer of O.", "In 47 random cases with a rate, most of them small, a separate search from other random starts gave one over ten times higher in 1 (2%), by 300,000 times, and over ten times lower in 2.", "DFT refines only the potential's lowest saddle for a stage, unless that fails. "], "molecules": {"Rh(CH2CHCH2)(CO)2": {"spin": "singlet", "reacting_bonds": ["Rh–C 2.17 Å, order 0.55; summed over that group's 3 donor atoms, 1.51"], "charges_e": ["Rh +0.16"], "dipole_D": 2.03, "symmetry_number": 1}, "HCl": {"spin": "singlet", "reacting_bonds": ["H–Cl 1.28 Å, order 0.99"], "dipole_D": 1.26, "symmetry_number": 1}, "RhCl(CO)2": {"spin": "singlet", "reacting_bonds": ["Rh–Cl 2.24 Å, order 0.84"], "charges_e": ["Rh +0.27"], "dipole_D": 3.4, "symmetry_number": 1}, "CH3CHCH2": {"spin": "singlet", "reacting_bonds": ["H–C 1.10 Å, order 0.96"], "dipole_D": 0.39, "symmetry_number": 1}}, "reaction_enthalpy_at_298_K_kJ_mol": {"ωB97M-V": 28.7, "PW6B95-D3(BJ)": 26.3, "PBE0-D3(BJ)": 29.4, "r²SCAN-D4": 29.8, "CCSD(T)": 39.1, "range": "12.8 kJ/mol, 42% of their mean size", "signs": "agree"}, "of_which_zero_point_kJ_mol": 8.6, "reaction_entropy_at_298_K_J_mol_K": 46.2, "ωB97M-V_reaction_free_energy_at_1_bar_kJ_mol": {"100 °C": 11.4, "200 °C": 6.8, "300 °C": 2.4, "400 °C": -1.8}, "paths": [{"whole_spin": "singlet", "tries": 152, "path": "The lowest that one search found. A lower one may exist.", "another_search": "Those tries were in two searches, and the other's path is 0.0 powers of ten slower at 300 °C in ωB97M-V.", "stages": [{"saddle_between": "the reactants' complex and the products' complex, by descents in DFT", "imaginary_mode_cm-1": "1132i", "enthalpy_over_the_free_reactants_at_298_K_kJ_mol": {"ωB97M-V": 70.2, "PW6B95-D3(BJ)": 68.4, "PBE0-D3(BJ)": 55.9, "r²SCAN-D4": 46.7, "CCSD(T)": 69.4, "range": "23.5 kJ/mol, 38% of their mean size", "signs": "agree"}, "of_which_zero_point_kJ_mol": 1.7, "entropy_at_298_K_J_mol_K": -144.4, "parting": ["Rh–C 2.10 Å, order 0.57; summed over that group's 3 donor atoms, 1.60", "H–Cl 1.68 Å, order 0.40"], "forming": ["Rh–Cl 2.64 Å, order 0.41", "H–C 1.45 Å, order 0.33"], "other_bonds_between_the_two": ["Rh–H 1.83 Å, order 0.21"], "charge_on_the_first_reactants_atoms_e": 0.27, "structure_Å": "Rh 0.00 0.00 0.00; C 1.31 -1.34 1.21; H 2.19 -0.97 1.76; H 0.80 -2.16 1.74; C 1.49 -1.47 -0.22; H 1.17 -2.37 -0.76; C 1.96 -0.31 -0.88; H 2.05 -0.32 -1.97; H 2.60 0.40 -0.35; C -0.74 0.53 -1.64; O -1.16 0.82 -2.66; C -1.73 -0.25 0.86; O -2.74 -0.42 1.35; Cl 0.93 1.66 1.83; H 0.90 0.00 1.59"}], "lowest_complexes_found": [{"what": "the products' complex", "enthalpy_over_the_free_reactants_at_298_K_kJ_mol": {"ωB97M-V": -90.4, "PW6B95-D3(BJ)": -86.5, "PBE0-D3(BJ)": -88.6, "r²SCAN-D4": -92.0, "range": "5.5 kJ/mol, 6% of their mean size", "signs": "agree"}, "entropy_at_298_K_J_mol_K": -128.2, "parting": ["Rh–C 2.28 Å, order 0.43; summed over that group's 3 donor atoms, 0.84", "H–Cl 4.57 Å, order 0.00"], "forming": ["Rh–Cl 2.32 Å, order 0.74", "H–C 1.10 Å, order 0.96"], "charge_on_the_first_reactants_atoms_e": 0.3}]}], "rates": {"°C": [100, 200, 300, 400], "log10_rate_constant_cm3_per_molecule_and_s": {"ωB97M-V": [-23.4, -21.3, -19.9, -18.9], "PW6B95-D3(BJ)": [-23.2, -21.1, -19.8, -18.8], "PBE0-D3(BJ)": [-21.4, -19.8, -18.6, -17.8], "r²SCAN-D4": [-20.2, -18.8, -17.8, -17.1], "CCSD(T)": [-23.3, -21.3, -19.9, -18.9], "range": [3.2, 2.5, 2.1, 1.8]}, "ωB97M-V_log10_chance_per_collision": [-14.0, -12.0, -10.6, -9.6], "ωB97M-V_limited_at_300_°C_by": "a saddle", "ωB97M-V_tunnelling_factor_at_the_highest_saddle": [2.5, 1.7, 1.4, 1.3]}, "doubts": ["Some of these results are doubtful; see the notes after them."], "notes_on_the_results": {"doubts": ["DFT didn't confirm the potential's lowest saddle for a stage of the singlet path, so the one given is from its next, which was up to 39 kJ/mol higher."]}, "run_times": ["search over shapes, conformers and spins, with the learned potential OrbMol-v2, 4 runs (2 to 13 atoms): 10 to 55 s each on 4 vCPUs (AMD EPYC).", "ωB97X-D3(BJ) relaxations and vibrations, and single points in four functionals, in PySCF (13 atoms): 844 s on 8 vCPUs (Intel Xeon).", "ωB97X-D3(BJ) relaxations and vibrations, and single points in four functionals, in PySCF, 2 runs (2 to 9 atoms): 8 to 117 s each on 4 vCPUs (AMD EPYC).", "ωB97X-D3(BJ) relaxations and vibrations, and single points in four functionals, in PySCF (6 atoms): 1,873 s on 16 vCPUs (AMD EPYC).", "search for a reaction's path, with the learned potential OrbMol-v2, 2 runs (15 atoms): 493 to 599 s each on 16 vCPUs (AMD EPYC).", "ωB97X-D3(BJ) saddle search and vibrations, and single points in four functionals, in PySCF, 2 runs (15 atoms): 898 to 5,983 s each on 8 vCPUs (AMD EPYC).", "ωB97X-D3(BJ) descents from a saddle, in PySCF, 2 runs (15 atoms): 1,581 to 1,629 s each on 8 vCPUs (Intel Xeon).", "ωB97X-D3(BJ) relaxation of a complex, its vibrations, and single points in four functionals, in PySCF, 2 runs (15 atoms): 1,251 to 1,391 s each on 8 vCPUs (AMD EPYC).", "CCSD(T) in a triple-zeta basis, and MP2 in that and a quadruple-zeta one, in PySCF, 2 runs (15 atoms): 3,987 to 5,055 s each on 32 vCPUs (AMD EPYC).", "CCSD(T) in a triple-zeta basis, and MP2 in that and a quadruple-zeta one, in PySCF (13 atoms): 2,794 s on 16 vCPUs (AMD EPYC).", "CCSD(T) in a triple-zeta basis, and MP2 in that and a quadruple-zeta one, in PySCF, 2 runs (2 to 9 atoms): 4 to 78 s each on 4 vCPUs (AMD EPYC, Intel Xeon).", "CCSD(T) in a triple-zeta basis, and MP2 in that and a quadruple-zeta one, in PySCF (6 atoms): 564 s on 8 vCPUs (AMD EPYC)."]}